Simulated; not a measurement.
{"what": "One Ar atom of 35 eV hits bare Si₀.₅Ge₀.₅(100), with buckled dimers (p(2×2)), along the normal, as an ion from a plasma would", "aimed_at": "a point 0.1 Å from the highest atom, which is Ge", "series": "Other records change one of the energy, the projectile, the angle, the aim and the surface.", "method": "Born–Oppenheimer dynamics on r²SCAN forces from plane-wave PAW DFT in VASP, at a cutoff of 400 eV, with the PAW files Si_GW, Ge_d, H_GW and Ar_GW, the Γ point, Gaussian smearing of 0.08 eV and no dipole correction. Our script moved the atoms by velocity Verlet, with a varying time step. The slab was relaxed in r²SCAN, to forces of 0.04 eV/Å, and starts at rest, with no thermal or zero-point motion. The Ar arrives as a neutral atom with 35 eV far from the surface, and stands for an ion that has been neutralised on its way in. The atoms at the slab's back are on weak springs, with friction and a mass of at least 16 daltons, so that they take up the shock as a deep solid would. Atoms over 6.3 Å to the side of the first contact have a weaker friction, which takes up what would have spread sideways, unless the projectile has touched them or they're off their sites. Spin-polarised states are tried as atoms come loose. They're also tried every 70 steps while a bond is broken. If a trial's state is lower, and the atom or group that gains the moment is loose, that gets the difference back as motion, having been pulled back by too high a state. Otherwise the difference is lost. Whatever comes clear of the slab is taken out of the cell, and its energy is corrected for the rest of its way by calculating it and the slab apart. The run ends 60 fs after the last atom had 1 eV or was on its way out, or at a limit of time or steps. It goes on for up to 510 fs after the hardest collision while a halogen, or a projectile heavier than He, is driven in and most of the energy is potential, since it may then rebound. If a bond has changed, an atom other than H is over 2 Å from its place, or the slab has gained or lost an atom, it's then relaxed with its back held, which is a sudden quench.", "surface": "The slab was cut from the bulk crystal, with 7 atomic layers and an H-capped back. The lowest 2 layers and their H are held. The alloy is one random arrangement, with each layer half Ge and every dimer Si–Ge, whereas Ge gathers at a real face. For this impact it was repeated sideways, to 2 times the area. The cell is Ge₅₆Si₅₆H₃₂, over 245 Å², and 9.5 Å thick. Here only 64 atoms count as its back, and the rest are free.", "known_errors": "This is one trajectory, and no yield or mean. The first collision changes smoothly with the aim and the energy, but what leaves and what damage stays can change wholly with a shift of a few tenths of an Å, as a real surface's vibrations would bring. The surface is undamaged, where one under a plasma is soon disordered. The electrons stay in their ground state, so an ion's neutralisation energy and any heating of the electrons are left out. The usual cells' sizes and frictions were tested with the learned potential NEP89 and a ZBL repulsion, on 780 impacts of Ar at 25 to 75 eV on 13 surfaces, against cells of about 800 to 1,500 atoms, which for the amorphous ones were wider but no deeper. The projectile's fate was the same in 97%, and the energy that it kept differed by a mean 0.4% of the impact's. Where either cell lost an atom off its top, both lost as many in about 70%. The counts of broken bonds differed by 28% of their mean. This sort of impact hasn't been checked against measurements.", "depths": "Depths count down from the host's top, which is the highest atom of its own elements in the slab at rest, outside any loose molecule, and are negative above that. Bonds are judged by distance.", "first_atoms_near_the_line_of_flight_in_r²SCAN": [{"atom": "Ge", "depth_Å": 0.0, "off_the_line_by_Å": 0.09, "bonded_to": "2 Ge and 1 Si", "its_shortest_bond_Å": 2.46, "Bader_charge_e": 0.07}, {"atom": "Ge", "depth_Å": 1.72, "off_the_line_by_Å": 1.84, "bonded_to": "1 Ge and 3 Si", "its_shortest_bond_Å": 2.38, "Bader_charge_e": -0.32}, {"atom": "Si", "depth_Å": 4.48, "off_the_line_by_Å": 1.29, "bonded_to": "3 Ge and 1 Si", "its_shortest_bond_Å": 2.32, "Bader_charge_e": 0.34}, {"atom": "Ge", "depth_Å": 5.75, "off_the_line_by_Å": 0.78, "bonded_to": "2 Ge and 2 Si", "its_shortest_bond_Å": 2.36, "Bader_charge_e": -0.23}], "outcome_in_r²SCAN": "The Ar is reflected, and keeps 2.79 eV (8.0% of its energy). Nothing else leaves within 486 fs. The impact reaches the slab's back, so the slab wasn't relaxed.", "the_trajectory_in_r²SCAN": {"fs": 486, "steps": 194, "the_projectile's_greatest_depth_Å": -1.19, "its_closest_approaches_Å": {"Ge": 1.39, "Si": 3.16}, "falls_to_a_lower_electronic_state": ["0.06 eV at 330 fs"], "what_came_clear": [{"what": "Ar", "through": "the top", "clear_after_fs": 58, "kinetic_energy_far_away_eV": 2.79, "degrees_from_the_normal": 21, "turned_by_degrees": 159, "cost_of_the_rest_of_its_way_when_taken_out_eV": 0.02}], "greatest_kinetic_energy_of_one_of_the_slab's_atoms_eV": {"Si": {"in_the_trajectory": 8.28, "from_a_head-on_collision_of_two_free_atoms": 33.94}, "Ge": {"in_the_trajectory": 29.65, "from_a_head-on_collision_of_two_free_atoms": 32.05}}, "where_the_energy_is_at_the_end_eV": {"the_motion_of_all_that_left": 2.79, "the_motion_of_all_that_stayed": 5.32, "potential_energy": 12.52, "taken_up_by_friction": 14.46, "lost_in_changes_of_electronic_state": 0.06, "lost_by_the_total's_error": -0.16}, "some_steps": {"columns": ["fs", "the projectile's depth, Å", "its kinetic energy, eV", "its nearest atom, Å", "the slab's kinetic energy, eV", "the potential energy, eV"], "rows": [[1.0, -3.87, 35.0, "Ge 3.87", 0.0, 0.0], [6.0, -3.22, 34.87, "Ge 3.22", 0.0, 0.13], [11.0, -2.57, 34.1, "Ge 2.57", 0.0, 0.92], [16.2, -1.92, 30.49, "Ge 1.94", 0.08, 4.43], [23.4, -1.23, 3.76, "Ge 1.39", 9.3, 22.23], [43.8, -1.71, 2.78, "Ge 3.61", 30.01, 2.38], [85.1, null, null, null, 18.51, 13.83], [461.9, null, null, null, 5.28, 13.07]]}}, "the_hardest_collision": {"about": "The step with the greatest force on the projectile, before anything had left. Its potential energy counts from the slab at rest and the projectile far away, and is a single point in each method on r²SCAN's structures. ", "fs": 23.4, "depth_Å": -1.23, "nearest_atom": "Ge", "distance_Å": 1.39, "r²SCAN_force_eV_per_Å": 84.8, "the_projectile's_kinetic_energy_eV": 3.76, "potential_energy_eV": {"r²SCAN": 22.23, "r²SCAN+rVV10": 22.09, "PBEsol": 21.43, "RPBE": 22.67}, "the_methods'_spread": "1.24 eV, which is 4% of the impact's energy"}, "starting_structure": {"about": "36 atoms at and beneath the first contact, relaxed in r²SCAN. All places are in Cartesian Å, with x and y from the aim, and z from the host's top. The line of flight crosses x = y = 0 at z = -0.04.", "cell": [[11.067, 11.067, 0.0], [-11.067, 11.067, 0.0], [0.0, 0.0, 23.5]], "r²SCAN_gap_on_these_k-points_eV": 0.59, "atoms": ["Ge -0.07 -0.04 0.00", "Ge -4.94 -1.30 -0.01", "Ge 6.13 -1.30 -0.01", "Ge 0.59 4.35 -0.07", "Ge 0.59 -6.72 -0.07", "Si 2.39 2.95 -0.92", "Si -3.12 -2.66 -0.94", "Si -1.87 1.35 -0.95", "Si 3.67 -4.19 -0.97", "Ge -4.02 0.54 -1.45", "Ge -0.96 -1.89 -1.46", "Ge 4.55 3.67 -1.48", "Si 1.58 -5.02 -1.54", "Si 1.58 6.05 -1.54", "Ge 1.63 0.84 -1.72", "Si -1.03 3.40 -1.74", "Si 4.50 -2.15 -1.75", "Si -3.92 -4.69 -1.75", "Ge 0.33 -3.45 -2.89", "Si -2.48 4.88 -2.92", "Ge -5.30 2.06 -2.92", "Ge 5.77 2.06 -2.92", "Si 3.08 -0.66 -2.97", "Ge -2.48 -0.66 -3.10", "Ge 3.03 4.87 -3.13", "Si 0.26 2.11 -3.23", "Si 1.71 -2.04 -4.30", "Ge -3.85 3.47 -4.31", "Ge -1.12 -4.81 -4.38", "Si 4.39 0.71 -4.41", "Si -1.08 0.70 -4.48", "Ge -3.92 -2.01 -4.57", "Ge 1.63 3.48 -4.58", "Ge 0.32 -0.71 -5.75", "Ge -2.48 2.09 -5.82", "Si 3.10 2.10 -5.85"]}, "run_times": ["r²SCAN relaxation in VASP (144 atoms): 4,425 s on 32 vCPUs (AMD EPYC).", "single points of a free atom or molecule in VASP, in several spin states (r²SCAN) (1 atoms): 32 s on 16 vCPUs (AMD EPYC).", "a leg of a r²SCAN trajectory in VASP, 6 runs (145 atoms): 2,065 to 7,440 s each on 32 vCPUs (AMD EPYC, Intel Xeon).", "single points in VASP (r²SCAN, r²SCAN+rVV10, PBEsol, RPBE), 2 runs (144 to 145 atoms): 486 to 1,728 s each on 32 vCPUs (AMD EPYC, Intel Xeon).", "single points of a free atom or molecule in VASP, in several spin states (r²SCAN, r²SCAN+rVV10, PBEsol, RPBE) (1 atoms): 54 s on 16 vCPUs (AMD EPYC).", "r²SCAN single point in VASP, with Bader's charges by critic2 (144 atoms): 305 s on 32 vCPUs (AMD EPYC)."]}